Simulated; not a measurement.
{"property": "how strain changes a point defect's energies", "host": "α-Al2O3", "formula": "Al2O3", "defect": "Ca on a site of Al paired with an interstitial H", "symbol": "Ca_Al–H_i", "method": "Plane-wave PAW DFT, in a supercell of 190 sites with one k-point away from Γ, Gaussian smearing of 0.01 eV and no symmetry, at 0 K and without vibrations, dispersion or spin–orbit coupling. Each charge starts from its own lowest site, structure and spin, which a search of many sites, rebonded shapes and random moves had found in r²SCAN and HSE06, without strain and with an older build. HSE06 relaxed the atoms to 0.005 eV/Å without strain, and to 0.01 at each strain of the series. DD-r²SCAN and r²SCAN each moved the atoms again, without strain. Each method has its own lattice and elastic constants, and its cutoff's middle is 510 eV in HSE06, 570 eV in DD-r²SCAN and 570 eV in r²SCAN. DD-r²SCAN is a dielectric-dependent global hybrid on r²SCAN, whose 32.2% of exact exchange is the inverse of r²SCAN's optical permittivity. G₀W₀ gives only the slope of the host's gap, on r²SCAN's orbitals and lattice and among 4×4×4 k-points. Each relaxed cell was searched for lower electronic states, with an open shell's net spin held. A strained one starts from the unstrained structure and magnetic order, so another form may come lower under strain. Dipoles come from the stress less the perfect supercell's, averaged over the defect's own symmetry. Charged formation energies have Kumagai and Oba's correction, with r²SCAN's static permittivity and its slope in the strain. Their dipoles take the band edge's own slope, in place of the program's estimated offset.", "known_error": "Against measurements, and as a share of their mean size, HSE06 missed the volumes of 12 dopants in Si, Ge, GaAs and diamond by 20% on average, the pressure shifts of 16 levels in Si, Ge, GaAs and InP by 19%, and the traceless dipoles of 6 defects in Si and diamond by 26%, with every clear sign right. Most of those levels' shifts are largely the band's own. No other host was checked, and so no oxide or nitride.", "definitions": "Strain and stress are positive in tension. The conventional cell's a lies along x and its b in the plane of x and y, and tensors are listed as xx, yy, zz, yz, xz and xy. The elastic dipole is minus the formation energy's slope in the strain, with the atoms' chemical potentials fixed. The relaxation volume is that energy's slope in the pressure, where 1 Å³ is 6.24 meV/GPa. It's the crystal's change of volume at a fixed number of sites. An atom's listed neighbours are only its nearest, and may leave out bonds that are over about a tenth longer. A charged defect's values depend on where its electrons go, and have the Fermi level tied to the valence band's top unless they name the conduction band. Where a strain splits either edge, dipoles and slopes take its mean, while the series takes the highest valence state and the lowest conduction one. Under biaxial strain the crystal is a film on the named plane with a free face, and under uniaxial stress a bar along the named direction with free sides, both by linear elasticity. Slopes are for the printed orientation under each equivalent plane or direction. The series takes at each sign the one that lowers the energy most, as if the defect could turn. Each charge is oriented and turned by itself, so the difference of two charges' printed slopes needn't be a level's. The values hold only for the printed form and its copies under the host's symmetry. Any form on an unlike site or along an unlike bond wasn't strained, though it can lie close in energy and have slopes of the other sign.", "notes": ["By the search it can also take the charge -2, at which it wasn't strained.", "All the methods share a supercell and k-point that needn't have the host's symmetry. Where an unpaired electron has nearly equal orbitals to choose from, that can pick one or turn the dipole."], "host_crystal": {"space_group": "R-3c", "a_b_c_Å": {"HSE06": [4.753, 4.753, 12.98], "DD-r²SCAN": [4.719, 4.719, 12.89], "r²SCAN": [4.759, 4.759, 12.996]}, "volume_per_atom_Å3": {"HSE06": 8.46, "DD-r²SCAN": 8.29, "r²SCAN": 8.5}, "bulk_modulus_GPa": {"HSE06": 258, "DD-r²SCAN": 277, "r²SCAN": 255}, "elastic_constants_in_HSE06_GPa": {"C11": 500, "C12": 166, "C13": 121, "C14": 21, "C24": -21, "C33": 503, "C44": 150, "C56": 21, "C66": 167}, "band_gap_eV": {"HSE06": 8.17, "DD-r²SCAN": 10.51, "r²SCAN": 7.15}, "gap_under_pressure_meV_per_GPa": {"HSE06": 51.3, "DD-r²SCAN": 50.2, "r²SCAN": 49.6, "G₀W₀": 56.8}, "dipole_to_add_per_unit_charge_for_the_conduction_band_in_HSE06_eV": [17.6, 17.6, 5.3, 0.0, 0.0, 0.0]}, "states": [{"charge": 2, "net_spin_μB": 2, "structure_in_HSE06": {"point_group_within_0.04_Å": "1", "in_words": "One Ca has 6 O at 2.07 to 2.41 Å and 3 Al at 2.89 to 2.97 Å, and lies 0.31 Å from a site of Al, which in the perfect crystal has 6 neighbours at a mean 1.91 Å. One H lies between the sites, with 1 O at 0.98 Å. The host's other largest moves are O by 0.47 Å and O by 0.42 Å. The largest moments, in μB, are 0.48 on O, 0.43 on O, 0.42 on O and 0.37 on O.", "nearest_atoms_Å": ["Ca 0.91 0.36 1.25", "H -0.91 -0.36 -1.25", "O -0.76 0.24 -0.49", "O -0.23 -1.26 1.85", "Al 0.98 0.38 -1.72", "O 2.96 0.14 1.84", "O -0.04 2.21 1.82", "O 1.59 1.67 -0.48", "O 1.64 -0.94 -0.47", "Al 3.26 -1.07 0.35", "Al 0.88 3.12 0.35", "O 0.09 4.34 1.70", "O 4.74 -1.02 1.68"]}, "Bader_charges_and_volumes_in_HSE06": "Ca +1.57 e and 10.0 Å³; H +0.62 e and 1.2 Å³; the perfect host's Al +2.59 e and 3.1 Å³; the perfect host's O -1.72 e and 12.0 Å³", "elastic_dipole_eV": {"HSE06": [23.0, 18.2, 39.7, -3.1, -1.3, 3.6], "DD-r²SCAN": [25.6, 19.4, 41.4, -3.8, -2.0, 3.7], "r²SCAN": [22.6, 18.7, 38.1, -2.9, -1.7, 3.2]}, "relaxation_volume_Å3": {"HSE06": 17.1, "DD-r²SCAN": 16.9, "r²SCAN": 16.9}, "relaxation_volume_with_the_Fermi_level_at_the_conduction_band_Å3": {"HSE06": 33.5, "DD-r²SCAN": 33.0, "r²SCAN": 32.8}, "slopes_of_the_formation_energy": {"meV_per_%_of_biaxial_strain": {"(0 0 1)": {"HSE06": -221, "DD-r²SCAN": -250, "r²SCAN": -234}}, "meV_per_%_of_strain_under_uniaxial_stress": {"[1 0 0]": {"HSE06": -115, "DD-r²SCAN": -135, "r²SCAN": -113}, "[0 1 0]": {"HSE06": -17, "DD-r²SCAN": -20, "r²SCAN": -28}, "[1 1 0]": {"HSE06": -102, "DD-r²SCAN": -110, "r²SCAN": -106}}}}, {"charge": 1, "net_spin_μB": 1, "structure_in_HSE06": {"point_group_within_0.04_Å": "1", "in_words": "One H lies between the sites, with 1 O at 0.99 Å. One Ca has 3 O at 2.07 to 2.09 Å, 1 H at 2.14 Å, 3 O at 2.28 to 2.49 Å, 1 Al at 2.81 Å and 1 Al at 2.98 Å, and lies 0.50 Å from a site of Al, which in the perfect crystal has 6 neighbours at a mean 1.91 Å. The host's other largest moves are O by 0.59 Å. The largest moments, in μB, are 0.50 on O and 0.35 on O.", "nearest_atoms_Å": ["Ca -0.11 0.95 0.48", "H 0.11 -0.95 -0.48", "O 0.68 -0.67 -1.23", "O -1.04 -0.88 0.84", "O 1.88 0.60 0.93", "O -0.98 2.78 0.94", "O 0.67 2.07 -1.35", "O -1.56 0.73 -1.35", "Al -2.43 -0.64 -0.49", "Al -0.04 3.56 -0.57", "O -0.82 4.86 0.75"]}, "Bader_charges_and_volumes_in_HSE06": "H +0.60 e and 1.2 Å³; Ca +1.54 e and 9.7 Å³", "elastic_dipole_eV": {"HSE06": [22.9, 21.0, 25.5, 1.6, 4.2, -3.0], "DD-r²SCAN": [24.6, 22.4, 26.6, 1.7, 4.6, -3.2], "r²SCAN": [22.7, 21.4, 24.6, 1.5, 3.8, -3.1]}, "relaxation_volume_Å3": {"HSE06": 14.4, "DD-r²SCAN": 14.3, "r²SCAN": 14.4}, "relaxation_volume_with_the_Fermi_level_at_the_conduction_band_Å3": {"HSE06": 22.7, "DD-r²SCAN": 22.3, "r²SCAN": 22.4}, "slopes_of_the_formation_energy": {"meV_per_%_of_biaxial_strain": {"(0 0 1)": {"HSE06": -316, "DD-r²SCAN": -342, "r²SCAN": -325}}, "meV_per_%_of_strain_under_uniaxial_stress": {"[1 0 0]": {"HSE06": -120, "DD-r²SCAN": -132, "r²SCAN": -120}, "[0 1 0]": {"HSE06": -146, "DD-r²SCAN": -159, "r²SCAN": -153}, "[1 1 0]": {"HSE06": -66, "DD-r²SCAN": -71, "r²SCAN": -72}}}}, {"charge": 0, "net_spin_μB": 0, "structure_in_HSE06": {"point_group_within_0.1_Å": "1", "in_words": "One Ca has 3 O at 2.06 to 2.07 Å, 3 O at 2.25 to 2.36 Å and 4 Al at 2.85 to 2.95 Å, and lies 0.25 Å from a site of Al, which in the perfect crystal has 6 neighbours at a mean 1.91 Å. One H lies between the sites, with 1 O at 0.98 Å. The host's other largest moves are O by 0.34 Å, O by 0.31 Å and O by 0.30 Å.", "nearest_atoms_Å": ["H 0.92 -0.33 -1.23", "Ca -0.92 0.33 1.23", "O 0.72 0.24 -0.47", "O -2.87 0.23 1.87", "O 0.20 -1.28 1.90", "O -0.04 2.10 1.85", "Al 1.57 -1.14 0.64", "Al -1.04 0.39 -1.67", "O -1.72 -0.93 -0.45", "O -1.64 1.70 -0.45", "Al -3.32 -1.01 0.48", "Al -0.91 3.13 0.49"]}, "Bader_charges_and_volumes_in_HSE06": "Ca +1.54 e and 9.6 Å³; H +0.62 e and 1.2 Å³", "elastic_dipole_eV": {"HSE06": [26.0, 24.9, 21.0, -1.9, 1.7, -1.3], "DD-r²SCAN": [27.4, 26.6, 21.9, -1.9, 1.8, -1.3], "r²SCAN": [25.7, 24.9, 20.5, -1.8, 1.7, -1.3]}, "relaxation_volume_Å3": {"HSE06": 14.8, "DD-r²SCAN": 14.6, "r²SCAN": 14.8}, "slopes_of_the_formation_energy": {"meV_per_%_of_biaxial_strain": {"(0 0 1)": {"HSE06": -407, "DD-r²SCAN": -434, "r²SCAN": -409}}, "meV_per_%_of_strain_under_uniaxial_stress": {"[1 0 0]": {"HSE06": -153, "DD-r²SCAN": -163, "r²SCAN": -153}, "[0 1 0]": {"HSE06": -155, "DD-r²SCAN": -166, "r²SCAN": -157}, "[1 1 0]": {"HSE06": -120, "DD-r²SCAN": -131, "r²SCAN": -123}}}}], "levels": [{"transition": "(+2/+1)", "notes": ["In r²SCAN it lies outside the gap."], "above_the_valence_band_eV": {"HSE06": 0.29, "DD-r²SCAN": 1.18, "r²SCAN": -0.29}, "growth_of_its_distance_from_the_valence_band_meV_per_GPa": {"HSE06": -16, "DD-r²SCAN": -17, "r²SCAN": -15}, "growth_of_its_distance_from_the_conduction_band_meV_per_GPa": {"HSE06": 68, "DD-r²SCAN": 67, "r²SCAN": 65}}, {"transition": "(+1/0)", "above_the_valence_band_eV": {"HSE06": 0.71, "DD-r²SCAN": 1.68, "r²SCAN": 0.12}, "growth_of_its_distance_from_the_valence_band_meV_per_GPa": {"HSE06": 2, "DD-r²SCAN": 2, "r²SCAN": 2}, "growth_of_its_distance_from_the_conduction_band_meV_per_GPa": {"HSE06": 49, "DD-r²SCAN": 48, "r²SCAN": 47}}], "agreement_of_the_methods": "Each of the defect's volumes and slopes has 3 methods. Of the 20 that aren't close to zero, they agree on every sign, and their range is a median 7% of the largest size. They agree on the order of the charges' volumes.", "series_in_HSE06": {"hydrostatic_pressure": {"volume_change_%": [-1.5, 0.0, 1.5], "pressure_GPa": [3.99, 0.0, -3.74], "band_gap_eV": [8.369, 8.17, 7.973], "charge_+2": {"change_in_formation_energy_meV": [409, 0, -407], "the_same_at_the_conduction_band_meV": [807, 0, -801], "mean_distance_from_Ca_to_its_5_nearest_O_Å": [2.17, 2.181, 2.193], "mean_distance_from_H_to_its_1_nearest_O_Å": [0.982, 0.982, 0.981]}, "charge_+1": {"change_in_formation_energy_meV": [349, 0, -347], "the_same_at_the_conduction_band_meV": [548, 0, -544], "mean_distance_from_H_to_its_1_nearest_O_Å": [0.987, 0.986, 0.984], "mean_distance_from_Ca_to_its_4_nearest_O_Å": [2.12, 2.131, 2.141]}, "charge_0": {"change_in_formation_energy_meV": [361, 0, -355], "mean_distance_from_Ca_to_its_5_nearest_O_Å": [2.138, 2.149, 2.159], "mean_distance_from_H_to_its_1_nearest_O_Å": [0.977, 0.977, 0.977]}, "(+2/+1)_above_the_valence_band_eV": [0.226, 0.346], "(+1/0)_above_the_valence_band_eV": [0.724]}, "biaxial_strain_on_(0 0 1)": {"strain_%": [-2.0, -1.0, 0.0, 1.0, 2.0], "stress_GPa": [-13.01, -6.29, 0.0, 5.88, 11.37], "volume_change_per_unit_strain": 1.52, "band_gap_eV": [8.594, 8.408, 8.17, 7.843, 7.519], "rise_of_the_valence_top_beyond_its_mean_slope_meV": [222, 88, 0, -2, -6], "charge_+2": {"change_in_formation_energy_meV": [869, 391, 0, -226, -484], "the_same_at_the_conduction_band_meV": [1717, 867, 0, -880, -1786], "mean_distance_from_Ca_to_its_5_nearest_O_Å": [2.15, 2.166, 2.181, 2.197, 2.214], "mean_distance_from_H_to_its_1_nearest_O_Å": [0.981, 0.981, 0.982, 0.982, 0.982]}, "charge_+1": {"change_in_formation_energy_meV": [857, 404, 0, -317, -638], "the_same_at_the_conduction_band_meV": [1281, 642, 0, -644, -1289], "mean_distance_from_H_to_its_1_nearest_O_Å": [0.987, 0.986, 0.986, 0.985, 0.985], "mean_distance_from_Ca_to_its_4_nearest_O_Å": [2.1, 2.115, 2.131, 2.147, 2.163]}, "charge_0": {"change_in_formation_energy_meV": [815, 408, 0, -407, -812], "mean_distance_from_Ca_to_its_5_nearest_O_Å": [2.118, 2.133, 2.149, 2.165, 2.181], "mean_distance_from_H_to_its_1_nearest_O_Å": [0.976, 0.976, 0.977, 0.977, 0.978]}, "(+2/+1)_above_the_valence_band_eV": [0.3]}, "uniaxial_stress_along_[1 0 0]_unless_another_is_named": {"strain_%": [-1.0, 0.0, 1.0], "stress_GPa": [-4.3, 0.0, 4.23], "volume_change_per_unit_strain": 0.53, "band_gap_eV": [8.242, 8.17, 8.053], "rise_of_the_valence_top_beyond_its_mean_slope_meV": [40, 0, 0], "charge_+2": {"direction": ["[0 1 0]", null, "[1 0 0]"], "change_in_formation_energy_meV": [92, 0, -120], "the_same_at_the_conduction_band_meV": [236, 0, -354], "mean_distance_from_Ca_to_its_5_nearest_O_Å": [2.176, 2.181, 2.187], "mean_distance_from_H_to_its_1_nearest_O_Å": [0.983, 0.982, 0.983]}, "charge_+1": {"direction": ["[1 1 0]", null, "[0 1 0]"], "change_in_formation_energy_meV": [103, 0, -149], "the_same_at_the_conduction_band_meV": [175, 0, -266], "mean_distance_from_H_to_its_1_nearest_O_Å": [0.986, 0.986, 0.987], "mean_distance_from_Ca_to_its_4_nearest_O_Å": [2.124, 2.131, 2.136]}, "charge_0": {"direction": ["[1 1 0]", null, "[0 1 0]"], "change_in_formation_energy_meV": [118, 0, -157], "mean_distance_from_Ca_to_its_5_nearest_O_Å": [2.144, 2.149, 2.157], "mean_distance_from_H_to_its_1_nearest_O_Å": [0.978, 0.977, 0.977]}}}, "run_times": ["HSE06 relaxation and search for lower states of the perfect supercell, in the DFT code (190 atoms): 35 s on one H200.", "HSE06 relaxation and search for lower states, in the DFT code, 3 runs (191 atoms): 27 to 43 s each on one H100.", "HSE06 relaxations and searches for lower states under strain of the perfect supercell, in the DFT code (190 atoms): 43 s on one H100.", "HSE06 relaxations and searches for lower states under strain of the perfect supercell, in the DFT code, 4 runs (190 atoms): 38 to 74 s each on one H200.", "HSE06 relaxations and searches for lower states under strain, in the DFT code, 3 runs (191 atoms): 149 to 242 s each on one H100.", "DD-r²SCAN relaxation and search for lower states of the perfect supercell, in the DFT code (190 atoms): 36 s on one H200.", "DD-r²SCAN relaxation and search for lower states, in the DFT code, 3 runs (191 atoms): 40 to 72 s each on one H100.", "r²SCAN relaxation and search for lower states of the perfect supercell, in the DFT code (190 atoms): 118 s on 8 vCPUs (AMD EPYC).", "r²SCAN relaxation and search for lower states, in the DFT code, 3 runs (191 atoms): 177 to 636 s each on 8 vCPUs (AMD EPYC 9755)."]}